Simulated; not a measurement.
{"formula": "La3Y5O12", "space_group": "P1", "property": "infrared spectrum", "method": {"name": "r²SCAN, from the harmonic vibrations at Γ and the Born charges", "program": "dft", "known_error": "In our tests of r²SCAN on 200 measured infrared and Raman lines of 41 crystals, half of the frequencies were within 1.6% and nine in ten within 7%, soft ones worst, but no intensity was compared with a measurement."}, "notes": ["By symmetry, the optical modes are 117A, seen in both Raman and infrared spectra.", "Only a few kinds of bond are examined in naming a mode's motion, so it may also stretch others.", "The lines are at their harmonic, transverse frequencies. Stability away from Γ wasn't calculated. Intensities are areas, averaged over directions and for a mole of the formula as it's written. A relative one has the largest as 100. Only the main shares of the kinetic energy are given.", "The remaining notes are on the crystal's structure and ground state.", "The gap in r²SCAN is typically 20 to 30% too narrow, by our tests."], "caution": "Some of these results are doubtful; see the notes after them.", "structure": {"cell": {"a": 9.408, "b": 9.441, "c": 9.445, "alpha": 109.57, "beta": 109.27, "gamma": 109.32}, "sites": [["La", "1a", 0, 0, 0], ["La", "1a", 0.0273, 0.7492, 0.2207], ["La", "1a", 0.2251, 0.9698, 0.6977], ["La", "1a", 0.2866, 0.4686, 0.254], ["La", "1a", 0.5058, 0.9419, 0.4379], ["La", "1a", 0.7777, 0.4645, 0.7449], ["Y", "1a", 0.0022, 0.4958, 0.5035], ["Y", "1a", 0.2469, 0.2236, 0.4767], ["Y", "1a", 0.2548, 0.7129, 0.9662], ["Y", "1a", 0.468, 0.6835, 0.724], ["Y", "1a", 0.5, 0.4378, 0.9396], ["Y", "1a", 0.5421, 0.2554, 0.2214], ["Y", "1a", 0.7157, 0.9709, 0.1839], ["Y", "1a", 0.7513, 0.2195, 0.9732], ["Y", "1a", 0.7532, 0.7172, 0.4664], ["Y", "1a", 0.9682, 0.1847, 0.7167], ["O", "1a", 0.0151, 0.2586, 0.9928], ["O", "1a", 0.022, 0.7472, 0.9556], ["O", "1a", 0.0258, 0.4427, 0.7256], ["O", "1a", 0.2104, 0.4478, 0.4688], ["O", "1a", 0.2231, 0.2382, 0.7197], ["O", "1a", 0.2451, 0.6814, 0.1925], ["O", "1a", 0.2619, 0.7468, 0.7418], ["O", "1a", 0.2917, 0.0027, 0.4836], ["O", "1a", 0.2969, 0.2114, 0.246], ["O", "1a", 0.4805, 0.9882, 0.1924], ["O", "1a", 0.4921, 0.1882, 0.9511], ["O", "1a", 0.4953, 0.6878, 0.9842], ["O", "1a", 0.5096, 0.4567, 0.701], ["O", "1a", 0.5253, 0.4937, 0.2019], ["O", "1a", 0.5347, 0.7277, 0.5227], ["O", "1a", 0.7065, 0.9496, 0.9294], ["O", "1a", 0.7193, 0.1854, 0.7108], ["O", "1a", 0.7424, 0.4787, 0.4911], ["O", "1a", 0.7683, 0.9591, 0.4349], ["O", "1a", 0.7707, 0.4805, 0.0073], ["O", "1a", 0.798, 0.2522, 0.2419], ["O", "1a", 0.9768, 0.9456, 0.7268], ["O", "1a", 0.98, 0.9919, 0.2482], ["O", "1a", 0.9807, 0.6994, 0.435]], "relaxed_in": "r²SCAN", "starting_structure": "a guess, made by putting other elements into another crystal's structure, and relaxing or resizing it with learned potentials"}, "values": {"infrared_active_lines": 117, "strongest_line_cm-1": 284, "its_intensity_km_per_mol": 1435, "total_intensity_km_per_mol": 17504, "highest_polar_longitudinal_frequency_cm-1": 590, "lines": [{"frequency_cm-1": 87, "symmetry": "A", "relative_intensity": 0, "raman_active": true, "kinetic_energy": "La 75%, Y 20%"}, {"frequency_cm-1": 91, "symmetry": "A", "relative_intensity": 0, "raman_active": true, "kinetic_energy": "La 73%, Y 18%"}, {"frequency_cm-1": 95, "symmetry": "A", "relative_intensity": 0, "raman_active": true, "kinetic_energy": "La 66%, Y 27%"}, {"frequency_cm-1": 100, "symmetry": "A", "relative_intensity": 0, "raman_active": true, "kinetic_energy": "La 68%, Y 25%"}, {"frequency_cm-1": 102, "symmetry": "A", "relative_intensity": 0, "raman_active": true, "kinetic_energy": "La 57%, Y 36%"}, {"frequency_cm-1": 105, "symmetry": "A", "relative_intensity": 0, "raman_active": true, "kinetic_energy": "La 67%, Y 27%"}, {"frequency_cm-1": 107, "symmetry": "A", "relative_intensity": 0, "raman_active": true, "kinetic_energy": "La 60%, Y 34%"}, {"frequency_cm-1": 109, "symmetry": "A", "relative_intensity": 0, "raman_active": true, "kinetic_energy": "La 53%, Y 40%"}, {"frequency_cm-1": 111, "symmetry": "A", "relative_intensity": 0, "raman_active": true, "kinetic_energy": "Y 47%, La 46%"}, {"frequency_cm-1": 113, "symmetry": "A", "relative_intensity": 0, "raman_active": true, "kinetic_energy": "La 60%, Y 33%"}, {"frequency_cm-1": 119, "symmetry": "A", "relative_intensity": 0, "raman_active": true, "kinetic_energy": "Y 61%, La 28%"}, {"frequency_cm-1": 125, "symmetry": "A", "relative_intensity": 0, "raman_active": true, "kinetic_energy": "La 53%, Y 42%"}, {"frequency_cm-1": 127, "symmetry": "A", "relative_intensity": 0, "raman_active": true, "kinetic_energy": "Y 60%, La 34%"}, {"frequency_cm-1": 134, "symmetry": "A", "relative_intensity": 0, "raman_active": true, "kinetic_energy": "La 69%, Y 25%"}, {"frequency_cm-1": 136, "symmetry": "A", "relative_intensity": 2, "raman_active": true, "kinetic_energy": "Y 53%, La 40%"}, {"frequency_cm-1": 141, "symmetry": "A", "relative_intensity": 0, "raman_active": true, "kinetic_energy": "La 66%, Y 30%"}, {"frequency_cm-1": 143, "symmetry": "A", "relative_intensity": 0, "raman_active": true, "kinetic_energy": "Y 71%, La 24%"}, {"frequency_cm-1": 146, "symmetry": "A", "relative_intensity": 0, "raman_active": true, "kinetic_energy": "Y 59%, La 37%"}, {"frequency_cm-1": 147, "symmetry": "A", "relative_intensity": 0, "raman_active": true, "kinetic_energy": "Y 67%, La 27%"}, {"frequency_cm-1": 150, "symmetry": "A", "relative_intensity": 0, "raman_active": true, "kinetic_energy": "Y 73%, La 22%"}, {"frequency_cm-1": 153, "symmetry": "A", "relative_intensity": 0, "raman_active": true, "kinetic_energy": "Y 64%, La 30%"}, {"frequency_cm-1": 155, "symmetry": "A", "relative_intensity": 0, "raman_active": true, "kinetic_energy": "Y 75%, La 18%"}, {"frequency_cm-1": 159, "symmetry": "A", "relative_intensity": 1, "raman_active": true, "kinetic_energy": "Y 74%, La 21%"}, {"frequency_cm-1": 162, "symmetry": "A", "relative_intensity": 0, "raman_active": true, "kinetic_energy": "Y 72%, La 24%"}, {"frequency_cm-1": 166, "symmetry": "A", "relative_intensity": 0, "raman_active": true, "kinetic_energy": "Y 56%, La 36%"}, {"frequency_cm-1": 168, "symmetry": "A", "relative_intensity": 0, "raman_active": true, "kinetic_energy": "Y 78%, La 15%"}, {"frequency_cm-1": 170, "symmetry": "A", "relative_intensity": 2, "raman_active": true, "kinetic_energy": "Y 65%, La 26%"}, {"frequency_cm-1": 177, "symmetry": "A", "relative_intensity": 0, "raman_active": true, "kinetic_energy": "Y 69%, La 24%"}, {"frequency_cm-1": 177, "symmetry": "A", "relative_intensity": 0, "raman_active": true, "kinetic_energy": "Y 71%, La 21%"}, {"frequency_cm-1": 187, "symmetry": "A", "relative_intensity": 0, "raman_active": true, "kinetic_energy": "Y 74%"}, {"frequency_cm-1": 193, "symmetry": "A", "relative_intensity": 4, "raman_active": true, "kinetic_energy": "Y 51%, La 38%"}, {"frequency_cm-1": 199, "symmetry": "A", "relative_intensity": 4, "raman_active": true, "kinetic_energy": "Y 55%, La 32%"}, {"frequency_cm-1": 199, "symmetry": "A", "relative_intensity": 1, "raman_active": true, "kinetic_energy": "Y 48%, La 43%"}, {"frequency_cm-1": 204, "symmetry": "A", "relative_intensity": 2, "raman_active": true, "kinetic_energy": "Y 64%, La 22%"}, {"frequency_cm-1": 207, "symmetry": "A", "relative_intensity": 3, "raman_active": true, "kinetic_energy": "Y 59%, La 29%"}, {"frequency_cm-1": 212, "symmetry": "A", "relative_intensity": 2, "raman_active": true, "kinetic_energy": "Y 64%, La 22%"}, {"frequency_cm-1": 215, "symmetry": "A", "relative_intensity": 3, "raman_active": true, "kinetic_energy": "Y 72%"}, {"frequency_cm-1": 216, "symmetry": "A", "relative_intensity": 1, "raman_active": true, "kinetic_energy": "Y 70%, La 19%"}, {"frequency_cm-1": 217, "symmetry": "A", "relative_intensity": 2, "raman_active": true, "kinetic_energy": "Y 70%, La 15%, O 15%"}, {"frequency_cm-1": 221, "symmetry": "A", "relative_intensity": 2, "raman_active": true, "kinetic_energy": "Y 71%, O 16%"}, {"frequency_cm-1": 223, "symmetry": "A", "relative_intensity": 2, "raman_active": true, "kinetic_energy": "Y 80%"}, {"frequency_cm-1": 224, "symmetry": "A", "relative_intensity": 5, "raman_active": true, "kinetic_energy": "Y 74%, O 20%"}, {"frequency_cm-1": 250, "symmetry": "A", "relative_intensity": 12, "raman_active": true, "kinetic_energy": "O 83%", "motion": "stretches Y–O and La–O"}, {"frequency_cm-1": 252, "symmetry": "A", "relative_intensity": 86, "raman_active": true, "kinetic_energy": "O 75%, Y 21%", "motion": "stretches Y–O"}, {"frequency_cm-1": 259, "symmetry": "A", "relative_intensity": 35, "raman_active": true, "kinetic_energy": "O 59%, Y 30%"}, {"frequency_cm-1": 263, "symmetry": "A", "relative_intensity": 28, "raman_active": true, "kinetic_energy": "O 41%, Y 41%, La 18%"}, {"frequency_cm-1": 266, "symmetry": "A", "relative_intensity": 8, "raman_active": true, "kinetic_energy": "Y 59%, La 23%, O 17%"}, {"frequency_cm-1": 270, "symmetry": "A", "relative_intensity": 76, "raman_active": true, "kinetic_energy": "Y 46%, O 39%"}, {"frequency_cm-1": 275, "symmetry": "A", "relative_intensity": 61, "raman_active": true, "kinetic_energy": "O 77%, Y 20%", "motion": "stretches Y–O"}, {"frequency_cm-1": 277, "symmetry": "A", "relative_intensity": 44, "raman_active": true, "kinetic_energy": "O 86%", "motion": "stretches La–O"}, {"frequency_cm-1": 279, "symmetry": "A", "relative_intensity": 2, "raman_active": true, "kinetic_energy": "O 79%, Y 18%", "motion": "stretches Y–O"}, {"frequency_cm-1": 281, "symmetry": "A", "relative_intensity": 4, "raman_active": true, "kinetic_energy": "O 93%", "motion": "stretches Y–O"}, {"frequency_cm-1": 284, "symmetry": "A", "relative_intensity": 100, "raman_active": true, "kinetic_energy": "O 81%, Y 16%"}, {"frequency_cm-1": 286, "symmetry": "A", "relative_intensity": 3, "raman_active": true, "kinetic_energy": "O 91%", "motion": "stretches Y–O and La–O"}, {"frequency_cm-1": 288, "symmetry": "A", "relative_intensity": 92, "raman_active": true, "kinetic_energy": "O 81%, Y 16%", "motion": "stretches Y–O and La–O"}, {"frequency_cm-1": 290, "symmetry": "A", "relative_intensity": 1, "raman_active": true, "kinetic_energy": "O 89%", "motion": "stretches Y–O"}, {"frequency_cm-1": 290, "symmetry": "A", "relative_intensity": 5, "raman_active": true, "kinetic_energy": "O 92%"}, {"frequency_cm-1": 293, "symmetry": "A", "relative_intensity": 6, "raman_active": true, "kinetic_energy": "O 92%", "motion": "stretches La–O and Y–O"}, {"frequency_cm-1": 297, "symmetry": "A", "relative_intensity": 5, "raman_active": true, "kinetic_energy": "O 94%"}, {"frequency_cm-1": 298, "symmetry": "A", "relative_intensity": 20, "raman_active": true, "kinetic_energy": "O 90%", "motion": "stretches La–O and Y–O"}, {"frequency_cm-1": 299, "symmetry": "A", "relative_intensity": 26, "raman_active": true, "kinetic_energy": "O 92%", "motion": "stretches La–O and Y–O"}, {"frequency_cm-1": 300, "symmetry": "A", "relative_intensity": 4, "raman_active": true, "kinetic_energy": "O 94%"}, {"frequency_cm-1": 304, "symmetry": "A", "relative_intensity": 16, "raman_active": true, "kinetic_energy": "O 91%"}, {"frequency_cm-1": 305, "symmetry": "A", "relative_intensity": 14, "raman_active": true, "kinetic_energy": "O 92%", "motion": "stretches Y–O"}, {"frequency_cm-1": 309, "symmetry": "A", "relative_intensity": 32, "raman_active": true, "kinetic_energy": "O 94%", "motion": "stretches Y–O and La–O"}, {"frequency_cm-1": 312, "symmetry": "A", "relative_intensity": 10, "raman_active": true, "kinetic_energy": "O 95%"}, {"frequency_cm-1": 316, "symmetry": "A", "relative_intensity": 2, "raman_active": true, "kinetic_energy": "O 93%", "motion": "stretches Y–O"}, {"frequency_cm-1": 318, "symmetry": "A", "relative_intensity": 10, "raman_active": true, "kinetic_energy": "O 93%", "motion": "stretches Y–O and La–O"}, {"frequency_cm-1": 318, "symmetry": "A", "relative_intensity": 61, "raman_active": true, "kinetic_energy": "O 90%", "motion": "stretches Y–O"}, {"frequency_cm-1": 320, "symmetry": "A", "relative_intensity": 65, "raman_active": true, "kinetic_energy": "O 92%", "motion": "stretches Y–O"}, {"frequency_cm-1": 321, "symmetry": "A", "relative_intensity": 27, "raman_active": true, "kinetic_energy": "O 94%"}, {"frequency_cm-1": 322, "symmetry": "A", "relative_intensity": 90, "raman_active": true, "kinetic_energy": "O 91%", "motion": "stretches Y–O and La–O"}, {"frequency_cm-1": 324, "symmetry": "A", "relative_intensity": 8, "raman_active": true, "kinetic_energy": "O 96%", "motion": "stretches Y–O and La–O"}, {"frequency_cm-1": 326, "symmetry": "A", "relative_intensity": 78, "raman_active": true, "kinetic_energy": "O 90%", "motion": "stretches Y–O"}, {"frequency_cm-1": 333, "symmetry": "A", "relative_intensity": 29, "raman_active": true, "kinetic_energy": "O 92%", "motion": "stretches Y–O and La–O"}, {"frequency_cm-1": 335, "symmetry": "A", "relative_intensity": 12, "raman_active": true, "kinetic_energy": "O 92%", "motion": "stretches Y–O and La–O"}, {"frequency_cm-1": 337, "symmetry": "A", "relative_intensity": 2, "raman_active": true, "kinetic_energy": "O 93%", "motion": "stretches Y–O and La–O"}, {"frequency_cm-1": 340, "symmetry": "A", "relative_intensity": 6, "raman_active": true, "kinetic_energy": "O 94%", "motion": "stretches Y–O and La–O"}, {"frequency_cm-1": 342, "symmetry": "A", "relative_intensity": 2, "raman_active": true, "kinetic_energy": "O 94%", "motion": "stretches Y–O"}, {"frequency_cm-1": 344, "symmetry": "A", "relative_intensity": 20, "raman_active": true, "kinetic_energy": "O 93%", "motion": "stretches La–O and Y–O"}, {"frequency_cm-1": 347, "symmetry": "A", "relative_intensity": 4, "raman_active": true, "kinetic_energy": "O 94%", "motion": "stretches Y–O and La–O"}, {"frequency_cm-1": 354, "symmetry": "A", "relative_intensity": 2, "raman_active": true, "kinetic_energy": "O 94%", "motion": "stretches Y–O"}, {"frequency_cm-1": 361, "symmetry": "A", "relative_intensity": 1, "raman_active": true, "kinetic_energy": "O 94%", "motion": "stretches Y–O"}, {"frequency_cm-1": 363, "symmetry": "A", "relative_intensity": 2, "raman_active": true, "kinetic_energy": "O 94%", "motion": "stretches Y–O"}, {"frequency_cm-1": 371, "symmetry": "A", "relative_intensity": 5, "raman_active": true, "kinetic_energy": "O 95%", "motion": "stretches Y–O and La–O"}, {"frequency_cm-1": 373, "symmetry": "A", "relative_intensity": 2, "raman_active": true, "kinetic_energy": "O 96%"}, {"frequency_cm-1": 375, "symmetry": "A", "relative_intensity": 4, "raman_active": true, "kinetic_energy": "O 94%", "motion": "stretches Y–O"}, {"frequency_cm-1": 382, "symmetry": "A", "relative_intensity": 3, "raman_active": true, "kinetic_energy": "O 97%", "motion": "stretches Y–O"}, {"frequency_cm-1": 386, "symmetry": "A", "relative_intensity": 4, "raman_active": true, "kinetic_energy": "O 98%", "motion": "stretches Y–O"}, {"frequency_cm-1": 390, "symmetry": "A", "relative_intensity": 0, "raman_active": true, "kinetic_energy": "O 97%", "motion": "stretches Y–O and La–O"}, {"frequency_cm-1": 394, "symmetry": "A", "relative_intensity": 0, "raman_active": true, "kinetic_energy": "O 98%", "motion": "stretches Y–O"}, {"frequency_cm-1": 400, "symmetry": "A", "relative_intensity": 1, "raman_active": true, "kinetic_energy": "O 97%", "motion": "stretches Y–O"}, {"frequency_cm-1": 401, "symmetry": "A", "relative_intensity": 0, "raman_active": true, "kinetic_energy": "O 97%", "motion": "stretches Y–O"}, {"frequency_cm-1": 404, "symmetry": "A", "relative_intensity": 0, "raman_active": true, "kinetic_energy": "O 97%", "motion": "stretches Y–O"}, {"frequency_cm-1": 410, "symmetry": "A", "relative_intensity": 2, "raman_active": true, "kinetic_energy": "O 98%", "motion": "stretches Y–O"}, {"frequency_cm-1": 412, "symmetry": "A", "relative_intensity": 0, "raman_active": true, "kinetic_energy": "O 98%", "motion": "stretches Y–O and La–O"}, {"frequency_cm-1": 416, "symmetry": "A", "relative_intensity": 11, "raman_active": true, "kinetic_energy": "O 97%", "motion": "stretches Y–O and La–O"}, {"frequency_cm-1": 426, "symmetry": "A", "relative_intensity": 2, "raman_active": true, "kinetic_energy": "O 99%", "motion": "stretches Y–O"}, {"frequency_cm-1": 429, "symmetry": "A", "relative_intensity": 0, "raman_active": true, "kinetic_energy": "O 99%", "motion": "stretches Y–O"}, {"frequency_cm-1": 440, "symmetry": "A", "relative_intensity": 0, "raman_active": true, "kinetic_energy": "O 98%", "motion": "stretches Y–O"}, {"frequency_cm-1": 441, "symmetry": "A", "relative_intensity": 0, "raman_active": true, "kinetic_energy": "O 99%", "motion": "stretches Y–O"}, {"frequency_cm-1": 445, "symmetry": "A", "relative_intensity": 0, "raman_active": true, "kinetic_energy": "O 99%", "motion": "stretches Y–O"}, {"frequency_cm-1": 492, "symmetry": "A", "relative_intensity": 0, "raman_active": true, "kinetic_energy": "O 94%"}, {"frequency_cm-1": 494, "symmetry": "A", "relative_intensity": 0, "raman_active": true, "kinetic_energy": "O 95%", "motion": "stretches Y–O and La–O"}, {"frequency_cm-1": 503, "symmetry": "A", "relative_intensity": 0, "raman_active": true, "kinetic_energy": "O 94%", "motion": "stretches Y–O"}, {"frequency_cm-1": 508, "symmetry": "A", "relative_intensity": 2, "raman_active": true, "kinetic_energy": "O 95%", "motion": "stretches Y–O"}, {"frequency_cm-1": 529, "symmetry": "A", "relative_intensity": 6, "raman_active": true, "kinetic_energy": "O 95%", "motion": "stretches Y–O and La–O"}, {"frequency_cm-1": 529, "symmetry": "A", "relative_intensity": 9, "raman_active": true, "kinetic_energy": "O 95%", "motion": "stretches Y–O and La–O"}, {"frequency_cm-1": 532, "symmetry": "A", "relative_intensity": 3, "raman_active": true, "kinetic_energy": "O 97%", "motion": "stretches Y–O and La–O"}, {"frequency_cm-1": 533, "symmetry": "A", "relative_intensity": 5, "raman_active": true, "kinetic_energy": "O 95%", "motion": "stretches Y–O"}, {"frequency_cm-1": 540, "symmetry": "A", "relative_intensity": 0, "raman_active": true, "kinetic_energy": "O 99%", "motion": "stretches La–O and Y–O"}, {"frequency_cm-1": 542, "symmetry": "A", "relative_intensity": 0, "raman_active": true, "kinetic_energy": "O 99%", "motion": "stretches Y–O and La–O"}, {"frequency_cm-1": 558, "symmetry": "A", "relative_intensity": 0, "raman_active": true, "kinetic_energy": "O 96%", "motion": "stretches Y–O"}, {"frequency_cm-1": 559, "symmetry": "A", "relative_intensity": 0, "raman_active": true, "kinetic_energy": "O 96%", "motion": "stretches Y–O and La–O"}, {"frequency_cm-1": 560, "symmetry": "A", "relative_intensity": 0, "raman_active": true, "kinetic_energy": "O 96%", "motion": "stretches Y–O"}, {"frequency_cm-1": 562, "symmetry": "A", "relative_intensity": 0, "raman_active": true, "kinetic_energy": "O 96%", "motion": "stretches Y–O and La–O"}, {"frequency_cm-1": 567, "symmetry": "A", "relative_intensity": 0, "raman_active": true, "kinetic_energy": "O 96%", "motion": "stretches Y–O"}]}, "ground_state": {"method": "r²SCAN", "program": "dft", "energy_above_hull_meV_per_atom": 26, "magnetic_order": "none"}, "notes_on_the_results": {"notes": ["The second strongest line, at 288 cm⁻¹, is 92% as strong as the strongest, so a small error could make them change places.", "The Born charges, as means over directions and each element's atoms, are 3.96 for La, 3.69 for Y and −2.53 for O. A line's dipole needn't follow from the mean Born charges, since their principal values run from 2.84 to 4.33 for Y and from −3.13 to −2.14 for O."]}, "run_times": {"this_property": ["r²SCAN DFPT Γ-point phonons, permittivity and Born charges with their ground state (40 atoms, 3×3×3 k-mesh, further k-points of its own for the field's response): 6.9 min on 16 vCPUs (AMD EPYC)."]}}